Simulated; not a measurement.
{"material": "P2₁/c Co₂Al₉(101) on P-3m1 Ge₂Sb₂Te₅(0001)", "family": "metals on semiconductors and insulators", "design": {"substrate": "Ge2Sb2Te5", "film": "Co2Al9", "fit": 1}, "method": "One abrupt interface between two stoichiometric slabs in vacuum, at 0 K, with the film strained to the substrate. Indices are on the axes of each space group's standard setting. Each crystal was relaxed beforehand in r²SCAN+rVV10 in VASP. The learned potential PET-MAD ranked its faces and endings, and with D3 chose the arrangement, and but for magnetic metals and some other magnets set the film's thinning and inner displacements and each slab's far face, which DFT holds as they are. r²SCAN+rVV10 in our DFT code (PAW, 480 eV, dipole correction) relaxed up to 6 Å on each side of the interface, and the same atoms of each slab alone, for up to three pairs of endings. The values are those of the pair with the highest work of separation less the cost of its two cuts, which is the potential's less what the bare slabs gain in DFT. That pair's bare film is then compared, by its shape, with a table, made once beforehand, of the substrates that this library's calculations relaxed for the same cut of its face. Here the most like of them lies clearly above the lowest in a cell that tiles this one, of those with no more paired anions. So the film is also started from that lowest slab, strained to fit, and relaxed and run in the same way as the search's. It ends 0.26 J/m² lower, so the work of separation, the film's bare levels and the dipole are that film's. Band edges are those of the unstrained bulk crystals in HSE06, plus any spin–orbit shift, lined up by the atoms' potentials in each slab's middle, and followed to the interface along any field there. The spin–orbit shifts of Ge₂Sb₂Te₅ are HSE06's own, on that build. They're how far the whole zone's edges move, against the mean potential, when the coupling is turned on.", "check_against_measurements": {"summary": "The barriers were compared with published measurements on 249 pairs, whatever face was measured and with a pair's two barriers related by its measured gap, and were 0.45 eV off for electrons and 0.53 for holes (root mean square), with the largest misses on wide gaps. Their differences between two substrates under one metal beat predicting none, though for electrons only narrowly without the gaps of over 5 eV, but those between two metals on one substrate didn't: they were 0.44 eV off against 0.38, though 70% of those measured at 0.2 eV or more had the right sign. The works were compared with those of 62 pairs, mostly from liquid drops on ceramics or glass and then raised by 28% (the median by which the solid metals' calculated surface energies exceed their liquids' measured surface tensions), and were 0.76 J/m² too high on average, most of all on nitrides, SiC and diamond, and their differences were worse than predicting none (1.04 against 0.54 J/m²). The dipole is unchecked. Where two metals' barriers were calculated to differ by 0.65 eV or more, the measured difference was typically a third of that, so a ranking of metals is the calculation's, and may not hold in real contacts. The 25 electron barriers that were calculated at 0.6 eV or less, with 1.5 eV or more for holes, were 0.5 eV too low on average. About a fifth of the library was added after this comparison: most of its magnets, ordered alloys and semimetals, every crystal of over 24 atoms, and those with Pr, Nd or a noble gas. Eleven electron barriers with those metals, seven of them Cr's, were then 0.77 eV off, or 0.43 without Cr on BN, which was 2.2 eV too low. Three more were stopped unfinished.", "properties": {"electron barrier": {"bar": "missed, with an error in a change of substrate of 0.63 eV, against a bar of 0.40 and 1.31 for predicting no change", "least_change_taken_as_resolved": "0.65 eV"}, "hole barrier": {"bar": "missed, with an error in a change of substrate of 0.80 eV, against a bar of 0.40 and 1.71 for predicting no change", "least_change_taken_as_resolved": "0.8 eV"}}, "failed": {"a barrier's change between two metals on one substrate": "an error of 0.44 eV, against a bar of 0.40 and 0.38 for predicting no change", "work of separation": "an error in a change of 1.04 J/m², against a bar of 0.45 and 0.54 for predicting no change"}}, "known_limit": "Against measurements of liquid metals on crystals with a gap, this method's works of separation did worse than predicting no change. They are those of ideal, clean faces, and can be many times the measured ones, above all on diamond, SiC and nitrides.", "warnings": ["Ge₂Sb₂Te₅ is a small ordered cell, which stands for a crystal whose mixed atoms are usually disordered. Its gap and band edges may differ from a random one's by a few tenths of an eV.", "Nothing tests how far the two crystals would react in time, or whether this interface could be grown. Other faces, endings or oxygen contents can give very different values."], "caution": "Some of these results are doubtful; see the notes after them.", "substrate": {"formula": "Ge2Sb2Te5", "space_group": "P-3m1", "lattice_lengths_A": [4.243, 4.243, 17.33], "face": "(0001)", "cells_in_the_ending": 1, "outer_planes_before_relaxing": "Te, Sb at 1.7 Å", "on_the_relaxed_bare_face": "each element's outermost atom lies at a depth of 0.0 Å for Te, 1.7 Å for Sb and 5.4 Å for Ge", "hse06_gap_eV": 0.3, "r2scan_rvv10_gap_without_spin_orbit_coupling_eV": 0.37, "spin_orbit_coupling_included": true, "bare_ionisation_energy_eV": 4.65, "bare_electron_affinity_eV": 4.34}, "film": {"formula": "Co2Al9", "space_group": "P2_1/c", "lattice_lengths_A": [6.127, 6.216, 8.448], "face": "(101)", "cells_in_the_ending": 1, "outer_planes_before_relaxing": "Co, Al at 0.5 Å, CoAl at 1.0 Å, Al₂ at 1.3 Å", "on_the_relaxed_bare_face": "each element's outermost atom lies at a depth of 0.0 Å for Al and 0.4 Å for Co", "note": "The lattice lengths are the unstrained crystal's, and the bare levels the strained film's.", "bare_work_function_eV": 4.34}, "fit": "2 cells of Co₂Al₉(101) on 9 of Ge₂Sb₂Te₅(0001), with [1-1-1] along [11-20], in 140.3 Å² and 272 atoms; the film is strained by +2.4% and +1.4% in the plane and −1.2% along its normal", "values": {"electron_barrier_eV": -0.01, "hole_barrier_eV": 0.31, "work_of_separation_J_per_m2": 0.84, "shortest_distance_across_A": 2.42, "interface_dipole_eV": 0.0}, "standard_errors": {}, "definitions": {"electron_barrier_eV": "The substrate's conduction edge less the Fermi level.", "hole_barrier_eV": "The Fermi level less the substrate's valence edge.", "work_of_separation_J_per_m2": "The energy to part the interface into two relaxed slabs, with the film still strained.", "shortest_distance_across_A": "The shortest distance between an atom of the substrate and one of the film.", "interface_dipole_eV": "How far joining raises the film's levels against the substrate's, from where a common vacuum level puts them."}, "search": ["the learned potential PET-MAD, with D3's dispersion, relaxed 48 placings of 3 pairs of endings, and has a work of separation of 1.21 J/m² for this one, against its own bare slabs", "Ge₂Sb₂Te₅ ends, before relaxing and in one cell of its face, in Te, Sb at 1.7 Å", "Co₂Al₉ ends, before relaxing and in one cell of its face, in Co, Al at 0.5 Å, CoAl at 1.0 Å, Al₂ at 1.3 Å"], "other_endings": ["with Co₂Al₉ ending in CoAl, Al₂ at 0.4 Å, Al₂ at 0.7 Å, Al₂ at 1.1 Å, the search's own cells rank 0.16 J/m² behind in the same DFT, and that pair was taken no further", "with Co₂Al₉ ending in Al, CoAl at 0.5 Å, Al₂ at 0.8 Å, Al₂ at 1.2 Å, the search's own cells rank 0.20 J/m² behind in the same DFT, and that pair was taken no further"], "bonding": "shortest distance across 2.42 Å (Co–Te, the film's atom first); contacts within 1.17 times their covalent radii and 0.7 Å of both atoms' shortest: Co–Te 5.7 per nm² at 2.42–2.76 Å, Co–Sb 0.7 per nm² at 2.54 Å, Al–Te 6.4 per nm² at 2.74–2.95 Å, Al–Sb 0.7 per nm² at 3.01 Å", "structure": {"cell_A": [[12.73, 0.0, 0.0], [-6.365, 11.024, 0.0], [0.0, 0.0, 57.6]], "symbols": "Te Sb Te Ge Te Ge Te Sb Te Te Sb Te Ge Te Ge Te Sb Te Te Sb Te Ge Te Ge Te Sb Te Te Sb Te Ge Te Ge Te Sb Te Te Sb Te Ge Te Ge Te Sb Te Te Sb Te Ge Te Ge Te Sb Te Te Sb Te Ge Te Ge Te Sb Te Te Sb Te Ge Te Ge Te Sb Te Te Sb Te Ge Te Ge Te Sb Te Te Sb Te Ge Te Ge Te Sb Te Te Sb Te Ge Te Ge Te Sb Te Te Sb Te Ge Te Ge Te Sb Te Te Sb Te Ge Te Ge Te Sb Te Te Sb Te Ge Te Ge Te Sb Te Te Sb Te Ge Te Ge Te Sb Te Te Sb Te Ge Te Ge Te Sb Te Te Sb Te Ge Te Ge Te Sb Te Te Sb Te Ge Te Ge Te Sb Te Al Al Al Al Al Al Al Al Co Al Co Al Al Al Al Al Al Al Al Co Al Co Al Al Al Al Al Al Al Al Co Al Co Al Al Al Al Al Al Al Al Co Al Co Al Al Al Al Al Al Al Al Co Al Co Al Al Al Al Al Al Al Al Co Al Co Al Al Al Al Al Al Al Al Co Al Co Al Al Al Al Al Al Al Al Co Al Co Al Al Al Al Al Al Al Al Co Al Co Al Al Al Al Al Al Al Al Co Al Co", "substrate_atoms": 162, "positions_from_the_learned_potential_A": [[2.12, 1.23, 6.58], [0.01, 0.0, 8.28], [0.0, 2.45, 10.3], [2.12, 1.22, 11.96], [0.0, 0.0, 13.68], [0.0, 2.45, 15.4], [2.12, 1.22, 17.06], [0.0, 0.0, 19.08], [0.0, 2.45, 20.79], [2.12, 1.22, 23.9], [0.0, 0.0, 25.6], [0.0, 2.45, 27.63], [2.12, 1.22, 29.29], [0.0, 0.0, 31.01], [0.0, 2.45, 32.73], [2.14, 1.23, 34.44], [6.23, 10.61, 36.52], [-0.18, 3.0, 38.87], [0.0, 4.9, 6.58], [-2.12, 3.68, 8.28], [-2.12, 6.13, 10.3], [0.0, 4.9, 11.96], [-2.12, 3.67, 13.68], [-2.12, 6.12, 15.4], [0.0, 4.9, 17.06], [-2.12, 3.67, 19.08], [-2.12, 6.12, 20.79], [0.0, 4.9, 23.9], [-2.12, 3.67, 25.6], [-2.12, 6.12, 27.63], [0.0, 4.9, 29.29], [-2.12, 3.67, 31.01], [-2.12, 6.12, 32.73], [-0.0, 4.99, 34.42], [-1.93, 3.53, 36.33], [-1.99, 6.07, 38.22], [-2.12, 8.58, 6.58], [-4.24, 7.35, 8.28], [-4.24, 9.8, 10.3], [-2.12, 8.57, 11.96], [-4.24, 7.35, 13.68], [-4.24, 9.8, 15.4], [-2.12, 8.57, 17.06], [-4.24, 7.35, 19.08], [-4.24, 9.8, 20.79], [-2.12, 8.57, 23.9], [-4.24, 7.35, 25.6], [-4.24, 9.8, 27.63], [-2.12, 8.57, 29.29], [-4.24, 7.35, 31.01], [-4.24, 9.8, 32.73], [-2.08, 8.53, 34.5], [8.49, 7.25, 36.58], [-4.24, 9.81, 38.2], [6.37, 1.23, 6.58], [4.25, 0.0, 8.28], [4.25, 2.45, 10.3], [6.36, 1.22, 11.96], [4.24, 0.0, 13.68], [4.24, 2.45, 15.4], [6.36, 1.22, 17.06], [4.24, 0.0, 19.08], [4.24, 2.45, 20.79], [6.36, 1.22, 23.9], [4.24, 0.0, 25.6], [4.24, 2.45, 27.63], [6.36, 1.22, 29.29], [4.24, 0.0, 31.01], [4.24, 2.45, 32.73], [6.37, 1.21, 34.41], [4.31, 0.08, 36.43], [4.23, 2.51, 38.07], [4.25, 4.9, 6.58], [2.13, 3.68, 8.28], [2.12, 6.13, 10.3], [4.24, 4.9, 11.96], [2.12, 3.67, 13.68], [2.12, 6.12, 15.4], [4.24, 4.9, 17.06], [2.12, 3.67, 19.08], [2.12, 6.12, 20.79], [4.24, 4.9, 23.9], [2.12, 3.67, 25.6], [2.12, 6.12, 27.63], [4.24, 4.9, 29.29], [2.12, 3.67, 31.01], [2.12, 6.12, 32.73], [4.06, 4.91, 34.42], [2.01, 3.69, 36.5], [2.29, 6.12, 38.39], [2.12, 8.58, 6.58], [0.01, 7.35, 8.28], [0.0, 9.8, 10.3], [2.12, 8.57, 11.96], [0.0, 7.35, 13.68], [0.0, 9.8, 15.4], [2.12, 8.57, 17.06], [0.0, 7.35, 19.08], [0.0, 9.8, 20.79], [2.12, 8.57, 23.9], [0.0, 7.35, 25.6], [0.0, 9.8, 27.63], [2.12, 8.57, 29.29], [0.0, 7.35, 31.01], [0.0, 9.8, 32.73], [2.09, 8.55, 34.31], [0.08, 7.4, 36.27], [0.16, 10.06, 38.24], [10.61, 1.23, 6.58], [8.49, 0.0, 8.28], [8.49, 2.45, 10.3], [10.61, 1.22, 11.96], [8.49, 0.0, 13.68], [8.49, 2.45, 15.4], [10.61, 1.22, 17.06], [8.49, 0.0, 19.08], [8.49, 2.45, 20.79], [10.61, 1.22, 23.9], [8.49, 0.0, 25.6], [8.49, 2.45, 27.63], [10.61, 1.22, 29.29], [8.49, 0.0, 31.01], [8.49, 2.45, 32.73], [10.62, 1.24, 34.36], [2.13, 10.95, 36.16], [8.33, 2.49, 37.66], [8.49, 4.9, 6.58], [6.37, 3.68, 8.28], [6.37, 6.13, 10.3], [8.49, 4.9, 11.96], [6.36, 3.67, 13.68], [6.36, 6.12, 15.4], [8.49, 4.9, 17.06], [6.36, 3.67, 19.08], [6.36, 6.12, 20.79], [8.49, 4.9, 23.9], [6.36, 3.67, 25.6], [6.36, 6.12, 27.63], [8.49, 4.9, 29.29], [6.36, 3.67, 31.01], [6.36, 6.12, 32.73], [8.53, 4.86, 34.47], [6.26, 3.86, 36.16], [6.77, 5.69, 38.53], [6.37, 8.58, 6.58], [4.25, 7.35, 8.28], [4.25, 9.8, 10.3], [6.36, 8.57, 11.96], [4.24, 7.35, 13.68], [4.24, 9.8, 15.4], [6.36, 8.57, 17.06], [4.24, 7.35, 19.08], [4.24, 9.8, 20.79], [6.36, 8.57, 23.9], [4.24, 7.35, 25.6], [4.24, 9.8, 27.63], [6.36, 8.57, 29.29], [4.24, 7.35, 31.01], [4.24, 9.8, 32.73], [6.46, 8.61, 34.44], [4.4, 8.46, 37.57], [3.91, 10.96, 38.91], [5.81, 6.23, 51.02], [10.42, 3.08, 50.74], [3.34, 3.79, 50.61], [5.98, 3.52, 50.46], [0.27, 3.85, 50.35], [3.92, 1.13, 50.06], [4.99, 10.6, 50.12], [1.3, 0.23, 49.91], [8.23, 2.71, 49.84], [6.68, 1.01, 49.51], [1.97, 4.82, 48.97], [-0.66, 1.86, 48.79], [2.1, 2.41, 48.46], [6.12, 6.56, 48.39], [6.66, 9.21, 48.15], [4.34, 4.21, 48.1], [6.92, 3.24, 47.84], [-3.45, 10.2, 47.76], [4.81, 1.33, 47.5], [0.92, 0.52, 47.46], [11.38, 0.06, 46.92], [5.91, 5.12, 46.5], [2.1, 4.33, 46.48], [3.93, 6.5, 46.16], [-0.03, 2.35, 46.13], [2.54, 1.46, 45.87], [6.52, 7.43, 45.79], [-5.67, 10.09, 45.52], [4.66, 3.25, 45.45], [7.44, 3.74, 45.14], [4.86, 0.83, 45.14], [-3.04, 10.09, 44.66], [-1.42, 2.84, 44.2], [5.54, 5.44, 44.1], [11.52, 0.43, 43.88], [2.76, 4.55, 43.79], [6.47, 1.73, 43.56], [0.89, 2.21, 43.45], [3.44, 1.37, 43.28], [9.07, 2.72, 43.18], [-4.97, 10.39, 42.87], [7.09, 4.09, 42.65], [4.78, 3.6, 42.29], [2.52, 3.11, 41.88], [-1.3, 2.36, 41.8], [0.59, 4.5, 41.44], [5.97, 5.98, 41.44], [5.52, 10.59, 41.21], [3.14, 5.33, 40.96], [6.79, 2.42, 40.95], [1.24, 1.35, 40.77], [4.0, 1.61, 40.62], [-4.95, 9.95, 40.53], [9.35, 2.76, 40.25], [4.67, 6.7, 39.42], [8.99, 0.72, 51.02], [7.24, 8.6, 50.74], [0.16, 9.3, 50.61], [2.8, 9.04, 50.46], [-2.91, 9.36, 50.35], [0.73, 6.64, 50.06], [8.18, 5.09, 50.12], [-1.88, 5.75, 49.91], [5.05, 8.22, 49.84], [3.49, 6.52, 49.51], [-1.21, 10.33, 48.97], [-3.84, 7.38, 48.79], [-1.08, 7.92, 48.46], [9.3, 1.05, 48.39], [9.84, 3.7, 48.15], [1.15, 9.72, 48.1], [3.74, 8.75, 47.84], [-0.27, 4.68, 47.76], [1.62, 6.84, 47.5], [-2.26, 6.03, 47.46], [8.2, 5.57, 46.92], [2.73, 10.63, 46.5], [-1.08, 9.85, 46.48], [7.11, 0.98, 46.16], [-3.21, 7.86, 46.13], [-0.64, 6.97, 45.87], [9.7, 1.92, 45.79], [-2.49, 4.58, 45.52], [1.48, 8.76, 45.45], [4.27, 9.23, 45.17], [1.68, 6.34, 45.12], [0.14, 4.58, 44.65], [-4.59, 8.32, 44.19], [2.34, 10.95, 44.15], [8.35, 5.93, 43.83], [-0.43, 10.09, 43.77], [3.28, 7.24, 43.55], [-2.28, 7.72, 43.48], [0.27, 6.85, 43.24], [5.91, 8.23, 43.12], [-1.8, 4.85, 42.82], [3.9, 9.6, 42.79], [1.61, 9.13, 42.32], [-0.65, 8.62, 41.87], [-4.47, 7.88, 41.73], [-2.64, 9.94, 41.39], [9.24, 0.42, 41.56], [8.68, 5.19, 41.13], [-0.13, 10.84, 40.96], [3.71, 8.08, 41.0], [-1.82, 6.84, 40.89], [0.95, 7.22, 40.62], [-1.71, 4.43, 40.37], [6.28, 8.28, 39.97], [7.98, 0.88, 39.59]], "relaxed_positions_A": [[2.12, 1.23, 6.58], [0.01, 0.0, 8.28], [0.0, 2.45, 10.3], [2.12, 1.22, 11.96], [0.0, 0.0, 13.68], [0.0, 2.45, 15.4], [2.12, 1.22, 17.06], [0.0, 0.0, 19.08], [0.0, 2.45, 20.79], [2.12, 1.22, 23.9], [0.0, 0.0, 25.6], [0.0, 2.45, 27.63], [2.12, 1.22, 29.29], [0.0, 0.0, 31.01], [0.0, 2.45, 32.73], [2.15, 1.22, 34.43], [6.24, 10.44, 36.56], [-0.3, 2.94, 38.88], [0.0, 4.9, 6.58], [-2.12, 3.68, 8.28], [-2.12, 6.13, 10.3], [0.0, 4.9, 11.96], [-2.12, 3.67, 13.68], [-2.12, 6.12, 15.4], [0.0, 4.9, 17.06], [-2.12, 3.67, 19.08], [-2.12, 6.12, 20.79], [0.0, 4.9, 23.9], [-2.12, 3.67, 25.6], [-2.12, 6.12, 27.63], [0.0, 4.9, 29.29], [-2.12, 3.67, 31.01], [-2.12, 6.12, 32.73], [0.02, 4.96, 34.4], [-2.02, 3.49, 36.3], [-1.99, 6.07, 38.22], [-2.12, 8.58, 6.58], [-4.24, 7.35, 8.28], [-4.24, 9.8, 10.3], [-2.12, 8.57, 11.96], [-4.24, 7.35, 13.68], [-4.24, 9.8, 15.4], [-2.12, 8.57, 17.06], [-4.24, 7.35, 19.08], [-4.24, 9.8, 20.79], [-2.12, 8.57, 23.9], [-4.24, 7.35, 25.6], [-4.24, 9.8, 27.63], [-2.12, 8.57, 29.29], [-4.24, 7.35, 31.01], [-4.24, 9.8, 32.73], [-2.09, 8.51, 34.49], [8.47, 7.17, 36.73], [-4.23, 9.76, 38.26], [6.37, 1.23, 6.58], [4.25, 0.0, 8.28], [4.25, 2.45, 10.3], [6.36, 1.22, 11.96], [4.24, 0.0, 13.68], [4.24, 2.45, 15.4], [6.36, 1.22, 17.06], [4.24, 0.0, 19.08], [4.24, 2.45, 20.79], [6.36, 1.22, 23.9], [4.24, 0.0, 25.6], [4.24, 2.45, 27.63], [6.36, 1.22, 29.29], [4.24, 0.0, 31.01], [4.24, 2.45, 32.73], [6.38, 1.2, 34.39], [4.26, 0.05, 36.42], [4.19, 2.49, 38.04], [4.25, 4.9, 6.58], [2.13, 3.68, 8.28], [2.12, 6.13, 10.3], [4.24, 4.9, 11.96], [2.12, 3.67, 13.68], [2.12, 6.12, 15.4], [4.24, 4.9, 17.06], [2.12, 3.67, 19.08], [2.12, 6.12, 20.79], [4.24, 4.9, 23.9], [2.12, 3.67, 25.6], [2.12, 6.12, 27.63], [4.24, 4.9, 29.29], [2.12, 3.67, 31.01], [2.12, 6.12, 32.73], [4.13, 4.96, 34.34], [1.89, 3.65, 36.67], [2.31, 6.03, 38.44], [2.12, 8.58, 6.58], [0.01, 7.35, 8.28], [0.0, 9.8, 10.3], [2.12, 8.57, 11.96], [0.0, 7.35, 13.68], [0.0, 9.8, 15.4], [2.12, 8.57, 17.06], [0.0, 7.35, 19.08], [0.0, 9.8, 20.79], [2.12, 8.57, 23.9], [0.0, 7.35, 25.6], [0.0, 9.8, 27.63], [2.12, 8.57, 29.29], [0.0, 7.35, 31.01], [0.0, 9.8, 32.73], [2.11, 8.55, 34.31], [0.07, 7.38, 36.18], [0.16, 10.06, 38.26], [10.61, 1.23, 6.58], [8.49, 0.0, 8.28], [8.49, 2.45, 10.3], [10.61, 1.22, 11.96], [8.49, 0.0, 13.68], [8.49, 2.45, 15.4], [10.61, 1.22, 17.06], [8.49, 0.0, 19.08], [8.49, 2.45, 20.79], [10.61, 1.22, 23.9], [8.49, 0.0, 25.6], [8.49, 2.45, 27.63], [10.61, 1.22, 29.29], [8.49, 0.0, 31.01], [8.49, 2.45, 32.73], [10.64, 1.24, 34.34], [2.11, 10.95, 36.22], [8.27, 2.48, 37.66], [8.49, 4.9, 6.58], [6.37, 3.68, 8.28], [6.37, 6.13, 10.3], [8.49, 4.9, 11.96], [6.36, 3.67, 13.68], [6.36, 6.12, 15.4], [8.49, 4.9, 17.06], [6.36, 3.67, 19.08], [6.36, 6.12, 20.79], [8.49, 4.9, 23.9], [6.36, 3.67, 25.6], [6.36, 6.12, 27.63], [8.49, 4.9, 29.29], [6.36, 3.67, 31.01], [6.36, 6.12, 32.73], [8.49, 4.91, 34.41], [6.2, 3.86, 36.09], [6.71, 5.58, 38.55], [6.37, 8.58, 6.58], [4.25, 7.35, 8.28], [4.25, 9.8, 10.3], [6.36, 8.57, 11.96], [4.24, 7.35, 13.68], [4.24, 9.8, 15.4], [6.36, 8.57, 17.06], [4.24, 7.35, 19.08], [4.24, 9.8, 20.79], [6.36, 8.57, 23.9], [4.24, 7.35, 25.6], [4.24, 9.8, 27.63], [6.36, 8.57, 29.29], [4.24, 7.35, 31.01], [4.24, 9.8, 32.73], [6.43, 8.59, 34.35], [4.37, 8.43, 37.66], [3.91, 10.98, 38.92], [5.83, 6.24, 51.08], [10.45, 3.09, 50.8], [3.36, 3.79, 50.67], [6.01, 3.53, 50.52], [0.29, 3.86, 50.42], [3.94, 1.13, 50.12], [5.02, 10.61, 50.18], [1.32, 0.24, 49.98], [8.26, 2.72, 49.9], [6.7, 1.01, 49.57], [1.99, 4.82, 49.03], [-0.64, 1.87, 48.85], [2.13, 2.42, 48.53], [6.14, 6.57, 48.45], [6.68, 9.22, 48.21], [4.36, 4.21, 48.16], [6.94, 3.25, 47.9], [-3.43, 10.2, 47.82], [4.83, 1.34, 47.57], [0.94, 0.53, 47.52], [11.41, 0.06, 46.98], [5.93, 5.12, 46.57], [2.12, 4.34, 46.54], [3.95, 6.5, 46.22], [-0.01, 2.36, 46.19], [2.56, 1.47, 45.93], [6.54, 7.44, 45.85], [-5.65, 10.1, 45.58], [4.68, 3.25, 45.52], [7.45, 3.74, 45.21], [4.87, 0.83, 45.21], [-3.01, 10.09, 44.67], [-1.4, 2.84, 44.26], [5.54, 5.45, 44.15], [11.54, 0.42, 43.92], [2.79, 4.53, 43.87], [6.46, 1.73, 43.58], [0.9, 2.21, 43.49], [3.48, 1.35, 43.31], [9.07, 2.72, 43.23], [-4.94, 10.39, 42.9], [7.07, 4.1, 42.73], [4.79, 3.61, 42.3], [2.52, 3.13, 41.94], [-1.31, 2.37, 41.83], [0.56, 4.52, 41.45], [5.97, 6.01, 41.5], [5.55, 10.61, 41.26], [3.12, 5.37, 41.05], [6.79, 2.44, 40.97], [1.27, 1.36, 40.81], [4.0, 1.65, 40.65], [-4.96, 9.95, 40.56], [9.34, 2.75, 40.24], [4.68, 6.67, 39.47], [9.01, 0.72, 51.08], [7.26, 8.6, 50.8], [0.18, 9.3, 50.67], [2.82, 9.04, 50.52], [-2.89, 9.37, 50.42], [0.76, 6.65, 50.12], [8.2, 5.1, 50.18], [-1.86, 5.75, 49.98], [5.07, 8.23, 49.9], [3.52, 6.53, 49.57], [-1.19, 10.33, 49.03], [-3.82, 7.38, 48.85], [-1.06, 7.93, 48.53], [9.32, 1.05, 48.45], [9.87, 3.71, 48.21], [1.18, 9.73, 48.16], [3.76, 8.76, 47.9], [-0.24, 4.69, 47.82], [1.65, 6.85, 47.57], [-2.24, 6.04, 47.52], [8.22, 5.58, 46.98], [2.75, 10.63, 46.57], [-1.06, 9.85, 46.54], [7.13, 0.99, 46.22], [-3.19, 7.87, 46.19], [-0.62, 6.98, 45.93], [9.72, 1.93, 45.85], [-2.47, 4.58, 45.58], [1.5, 8.76, 45.52], [4.28, 9.23, 45.22], [1.69, 6.34, 45.19], [0.16, 4.59, 44.66], [-4.57, 8.33, 44.25], [2.36, 10.97, 44.2], [8.36, 5.93, 43.87], [-0.4, 10.07, 43.87], [3.29, 7.24, 43.57], [-2.27, 7.71, 43.52], [0.33, 6.85, 43.25], [5.91, 8.25, 43.17], [-1.8, 4.85, 42.87], [3.89, 9.61, 42.83], [1.61, 9.16, 42.35], [-0.65, 8.64, 41.94], [-4.48, 7.89, 41.76], [-2.65, 9.97, 41.41], [9.24, 0.44, 41.58], [8.72, 5.15, 41.21], [-0.15, 10.87, 41.03], [3.63, 8.1, 40.98], [-1.75, 6.82, 40.93], [0.95, 7.31, 40.61], [-1.72, 4.42, 40.42], [6.23, 8.31, 40.03], [7.97, 0.88, 39.62]], "largest_force_eV_per_A": 0.07}, "notes_on_the_results": {"warnings": ["Spin–orbit coupling may close or invert Ge₂Sb₂Te₅'s gap, so its edges may be out by a few tenths of an eV.", "A negative barrier's size isn't reliable, since the edges were corrected after the charge had settled, and the k-mesh misses the band's extremum. It means that there is little or no barrier, and that the other is about the gap.", "The joined cell has rearranged, moving an atom of Sb in Ge₂Sb₂Te₅ by 1.7 Å, and another search could end elsewhere.", "The crystals have begun to react or mix, and the values include that. These atoms have lost at least half of their shortest bonds to their own crystal, and are bonded to the other: 1 Sb of Ge₂Sb₂Te₅ (from Te to Co).", "Alone, the slab of Co₂Al₉ has rearranged, moving an atom of Co by 2.2 Å. Its bare levels are that slab's, and the work is measured against it.", "The joined cell is the search's own, and wasn't started again from the lower bare film, so it may not be the lowest. A lower one would have a higher work, and could have another line-up and dipole.", "The comparison with measurements had each search's own bare slabs and joined cell, so it doesn't test a work that is found this way.", "The comparison with measurements had no search of the whole zone, and took every spin–orbit shift from r²SCAN, so it doesn't test how the edges of Ge₂Sb₂Te₅ are found here."]}, "run_times": ["structure search with the learned potential PET-MAD and D3 (272 atoms): 779 s on 16 vCPUs (AMD EPYC).", "r²SCAN+rVV10 potentials and edges of a bulk crystal in our DFT code (9 atoms): 9 s on 16 vCPUs (AMD EPYC).", "HSE06 band edges of a bulk crystal in our DFT code (9 atoms): 17 s on 16 vCPUs (AMD EPYC).", "r²SCAN+rVV10 relaxation of a slab in our DFT code, 7 runs (110 to 272 atoms): 117 to 3,397 s each on 16 vCPUs (AMD EPYC, Intel Xeon).", "r²SCAN+rVV10 single point of a slab in our DFT code, 3 runs (162 to 272 atoms): 214 to 1,353 s each on 60 vCPUs (AMD EPYC, Intel Xeon).", "r²SCAN+rVV10 single point of a slab in our DFT code, 5 runs (110 to 272 atoms): 39 to 653 s each on 16 vCPUs (AMD EPYC, Intel Xeon).", "r²SCAN+rVV10 relaxation of the film that starts from the table's slab in our DFT code (110 atoms): 300 s on 16 vCPUs (Intel Xeon).", "r²SCAN+rVV10 single point of the film that starts from the table's slab in our DFT code (110 atoms): 91 s on 16 vCPUs (Intel Xeon).", "HSE06 band edges of Ge₂Sb₂Te₅, at listed points and over the zone, in our DFT code (9 atoms): 21 s on 16 vCPUs (Intel Xeon).", "HSE06 band edges of Ge₂Sb₂Te₅ over the zone, without and with spin–orbit coupling, each started from r²SCAN, in our DFT code (9 atoms): 351 s on 16 vCPUs (Intel Xeon)."]}